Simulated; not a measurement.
{"series": "Adsorption of SiMe3Cl on NHx-ended nitrides", "what_changes": "the nitride", "about": "These values are gathered from the members' own records, and the series may have further members that aren't given here. A pair of members is compared in the methods that have both. The methods disagree on it if two put it in opposite orders, each by more than any stated margin, and it's otherwise too close to tell if one is within that margin. Signs are counted likewise. A percentage is null where the mean size is within the margin. Agreement between methods doesn't show that they're right.", "quantities": [{"quantity": "adsorption energy, in eV", "methods_and_checks": ["Plane-wave PAW DFT, with one adsorbate in a periodic slab's cell. A learned potential proposed the poses, r²SCAN+rVV10 relaxed the best, and the other functionals took its lowest structure, which they relaxed again on metals and left as it was elsewhere, so another form may be lower in them. Each value is for the lowest structure found in which the adsorbate stays whole, counted from the clean slab and the free adsorbate, and is negative for binding. A member that reacted in every start, or in effect in its lowest structure, is missing. Reactions weren't searched for and no barrier was calculated, so a member with no remark on a lower product may be only metastable too. Members can also differ in their cell, as each one's coverage shows, and unlike surfaces in their slab's thickness and in how fully they're ended."], "members": [{"member": "AlN(0001), with NH₂ on three in four of the top Al atoms and NH₃ on the rest", "note": "1.0 per nm²; no bond to the surface; its class is unchecked against measurements", "r²SCAN+rVV10": -0.42, "rev-vdW-DF2": -0.37, "RPBE-D3": -0.42, "HSE06-D3": -0.47, "ωB97M-V": -0.46}, {"member": "β-Si₃N₄(0001) with 6.0 NH₂ and 6.0 NH per nm²", "note": "0.7 per nm²; no bond to the surface; its class is unchecked against measurements", "r²SCAN+rVV10": -0.44, "rev-vdW-DF2": -0.4, "RPBE-D3": -0.47, "HSE06-D3": -0.52, "ωB97M-V": -0.47}, {"member": "TiN(111), with a full layer of NH in the places of the next N", "note": "1.1 per nm²; no bond to the surface; its class is unchecked against measurements", "r²SCAN+rVV10": -0.48, "rev-vdW-DF2": -0.42, "vdW-DF2": -0.44}, {"member": "GaN(0001), with NH₂ on three in four of the top Ga atoms and NH₃ on the rest", "note": "1.0 per nm²; no bond to the surface; its class is unchecked against measurements", "r²SCAN+rVV10": -0.44, "rev-vdW-DF2": -0.38, "RPBE-D3": -0.42, "HSE06-D3": -0.48, "ωB97M-V": -0.47}, {"member": "θ-TaN(0001), with a full layer of NH in the places of the next N", "note": "1.1 per nm²; no bond to the surface; its class is unchecked against measurements", "r²SCAN+rVV10": -0.49, "rev-vdW-DF2": -0.41, "vdW-DF2": -0.44}], "agreement": {"margin": 0.05, "all methods": {"on_each_member's_sign": {"agree": 5, "disagree": 0}, "on_each_pair's_order": {"agree": 0, "disagree": 0, "too_close_to_tell": 10}}, "rev-vdW-DF2 against r²SCAN+rVV10": {"on_each_member's_sign": {"agree": 5, "disagree": 0}, "on_each_pair's_order": {"agree": 0, "disagree": 0, "too_close_to_tell": 10}, "mean_difference": 0.058, "mean_absolute_difference_as_percent_of_the_mean_size": 12.8, "mean_absolute_difference_in_changes_between_members_as_percent_of_their_mean_size": null}, "RPBE-D3 against r²SCAN+rVV10": {"on_each_member's_sign": {"agree": 3, "disagree": 0}, "on_each_pair's_order": {"agree": 0, "disagree": 0, "too_close_to_tell": 3}, "mean_difference": -0.00333, "mean_absolute_difference_as_percent_of_the_mean_size": 3.8, "mean_absolute_difference_in_changes_between_members_as_percent_of_their_mean_size": null}, "HSE06-D3 against r²SCAN+rVV10": {"on_each_member's_sign": {"agree": 3, "disagree": 0}, "on_each_pair's_order": {"agree": 0, "disagree": 0, "too_close_to_tell": 3}, "mean_difference": -0.0567, "mean_absolute_difference_as_percent_of_the_mean_size": 13.1, "mean_absolute_difference_in_changes_between_members_as_percent_of_their_mean_size": null}, "ωB97M-V against r²SCAN+rVV10": {"on_each_member's_sign": {"agree": 3, "disagree": 0}, "on_each_pair's_order": {"agree": 0, "disagree": 0, "too_close_to_tell": 3}, "mean_difference": -0.0333, "mean_absolute_difference_as_percent_of_the_mean_size": 7.7, "mean_absolute_difference_in_changes_between_members_as_percent_of_their_mean_size": null}, "vdW-DF2 against r²SCAN+rVV10": {"on_each_member's_sign": {"agree": 2, "disagree": 0}, "on_each_pair's_order": {"agree": 0, "disagree": 0, "too_close_to_tell": 1}, "mean_difference": 0.045, "mean_absolute_difference_as_percent_of_the_mean_size": 9.3, "mean_absolute_difference_in_changes_between_members_as_percent_of_their_mean_size": null}}}]}